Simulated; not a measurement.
{"film": "amorphous In–Zn oxide (In:Zn = 1:3)", "defect": "an added N₂ molecule", "method": "Plane-wave PAW DFT in our DFT code, at the one k-point (¼, ¼, ¼) and at the film's own fixed lattice. r²SCAN found the structures, with the middle of a smooth cutoff at 330 eV in the searches and then at 540 eV. HSE06, DD-PBE0 and HISS are single points at those structures, at 510 eV. DD-PBE0 has 1/ε∞ = 0.252 of exact exchange, by the film's calculated ε∞, and HISS is a double range-separated hybrid. An even number of electrons was relaxed without spin, and then tested for a lower magnetic state in r²SCAN, but not in the hybrids. \"HSE06, relaxed\" is no single point, but has each structure converged again in HSE06. At each charge DFT relaxed starting structures about the site. Where a first round of those gave a form of the wanted sort, with an even number of electrons, a learned potential proposed more. The lowest form of that sort was taken, which needn't be the lowest in the cell. Where hops were searched, it then settled, step by step, into any lower minimum that it reaches with its charge kept, either over less than 0.2 eV or, if that minimum is no hop away, by a way no higher than its lowest hop. The film wasn't annealed about it. Only whole, neutral N₂ was searched. The first starts lay within about 3.5 Å of the chosen O, and were followed wherever they relaxed to. No dispersion correction was added, which would lower a molecule's energy in the film. Its turning and rattling are treated as harmonic vibrations, which is crude in a wide void. A hop moves the defect by over 1.5 Å, or changes which anions are bonded to each other. It keeps its charge all the way, and in r²SCAN has a barrier back of at least 0.15 eV. Ways on which the charge leaves for a band weren't aimed at, and don't count. A hop may only cross the void that it's in, and leaving that can take several times as much, so the lowest doesn't show how mobile it is. It starts beside its cell's widest void, so the barriers to leaving that are probably higher than those between narrower places. A hop's barrier is r²SCAN's highest saddle over the start, with no zero-point energy or correction for images. Where it has several, those within 0.1 eV of that one were tested too, and some lower ones, as where its prefactor is large. Its rate adds the waiting time over any of them that lengthens the wait by a quarter or more in some method. An untested one may still be the slowest. A rate is along that one way, and counts no time in any minimum but the start. A hop's end may fall further. A single hop may be undone, so these aren't the activation energies of diffusion. Rates are from harmonic transition-state theory with quantum modes and no thermal expansion, times Skodje and Truhlar's tunnelling factor for a parabolic barrier. A prefactor is one saddle's rate divided by exp(−barrier/kT), so it includes the zero-point energy, which the barrier leaves out. Every method's rate has r²SCAN's prefactor, in which any other mode within 15 cm⁻¹ of zero counts as 15. A hop is a site's lowest of its sort in r²SCAN, even where the defect would sooner ionise. A site has no value where none of that sort was converged, and may have none where its search suggests a lower one, so those that have one needn't be typical. Nor has it one in a method in which the hop is shallow, with a filled level at its start or a counted saddle over the conduction edge or within 0.3 eV of it. Of a site's hops that end with the same sort of bonds among anions, only the lowest counts, and none does where a lower way was left unjoined. Two sites that lead to one form and hop count once. Each quantity is over the sites that have it in all the methods shown, if there are at least four, and a method that lacks over a fifth of its sites isn't shown. Any groups are by the metals about the defect's anion at the start.", "film's_making": "The film is modelled by 7 cubic, periodic and stoichiometric cells of 153 atoms, with no surface and no hydrogen of their own. A learned potential cooled each from a melt, at 30 K/ps from 1,900 to 700 K, at no pressure. Most compositions were cooled more slowly, but those like this one then tend to crystallise. 3 more of this film's cells were dropped for beginning to crystallise. r²SCAN relaxed the cells to zero pressure, though a cube keeps a shear stress of about 1 GPa, and aged them: it put a vacancy (neutral, and +2) or a proton at each O, or a hydride beside each metal atom, relaxed, undid that and relaxed again, and kept any form that was over 0.04 eV lower with no O–O or metal–metal bond. A wider search can still find lower ones. A sputtered or ALD film isn't made so, and its structure may differ.", "known_errors": {"hops": "At 14 sites of seven such defects in two compositions, r²SCAN's search was repeated with about twice the starts and paths. Two, of F and Cl in an O's place, found lower starts and hadn't ended. Of the others' 14 lowest barriers, eight stayed within 0.05 eV, and six fell, by 3 to 23%, so a lower hop is often missed. Converged again in cells four times as large, in r²SCAN at the lower cutoff, 13 barriers moved by 0.06 eV (root mean square; 4% of their mean), and one of them by about 20%. Another, which moves 26 atoms, didn't converge there. At the same structures, 94 r²SCAN barriers, none of them O₂'s, differed in VASP by 0.05 eV (root mean square; 4% of their mean), and the oxide ion's by 9%. Against the RPA at the same structures, 131 barriers of F, Cl, N₂ and the oxide ion differed by 8% in r²SCAN, 4% in HSE06, 5% in DD-PBE0 and 14% in HISS (root mean squares, over their mean of 1.3 eV). These defects' prefactors weren't tested, and nor was the harmonic approximation."}, "lab_check": {"hops": "We know of no measured barrier or rate that is surely this defect's, so these values are unchecked."}, "density_g/cm³": 6.03, "sites": "7 in 7 cells, each an O that was chosen beside its cell's widest void", "sites_at_which_a_hop_was_found,_by_charge": {"0": 7}, "the barrier of the lowest hop found at charge 0 (N₂ moves to another place), in eV": {"sites": 5, "mean": {"r²SCAN": 1.3, "HSE06": 1.33, "DD-PBE0": 1.33, "HISS": 1.39, "HSE06, relaxed": 1.33}, "standard_deviation": {"r²SCAN": 0.34, "HSE06": 0.36, "DD-PBE0": 0.36, "HISS": 0.4, "HSE06, relaxed": 0.36}, "least": {"r²SCAN": 1.1, "HSE06": 1.06, "DD-PBE0": 1.07, "HISS": 1.03, "HSE06, relaxed": 1.06}, "most": {"r²SCAN": 1.88, "HSE06": 1.95, "DD-PBE0": 1.95, "HISS": 2.03, "HSE06, relaxed": 1.94}, "note": "Those that have it needn't be typical."}, "log10 of the rate per second of the lowest hop found at charge 0 (N₂ moves to another place), at 100 °C": {"sites": 5, "mean": {"r²SCAN": -4.7, "HSE06": -5.1, "DD-PBE0": -5.2, "HISS": -5.9, "HSE06, relaxed": -5.1}, "standard_deviation": {"r²SCAN": 4.0, "HSE06": 4.4, "DD-PBE0": 4.3, "HISS": 4.7, "HSE06, relaxed": 4.3}}, "log10 of the rate per second of the lowest hop found at charge 0 (N₂ moves to another place), at 250 °C": {"sites": 5, "mean": {"r²SCAN": 0.3, "HSE06": 0.0, "DD-PBE0": 0.0, "HISS": -0.5, "HSE06, relaxed": 0.1}, "standard_deviation": {"r²SCAN": 2.8, "HSE06": 3.0, "DD-PBE0": 3.0, "HISS": 3.2, "HSE06, relaxed": 3.0}}, "log10 of the rate per second of the lowest hop found at charge 0 (N₂ moves to another place), at 400 °C": {"sites": 5, "mean": {"r²SCAN": 3.1, "HSE06": 2.9, "DD-PBE0": 2.9, "HISS": 2.5, "HSE06, relaxed": 2.9}, "standard_deviation": {"r²SCAN": 2.1, "HSE06": 2.2, "DD-PBE0": 2.2, "HISS": 2.4, "HSE06, relaxed": 2.2}}}